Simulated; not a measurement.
{"solid": "Sc", "about": "An element, for the thermochemistry of conductors' atomic layer deposition. It was relaxed from a database's structure, with no shaking. No other forms were searched, so this needn't be the lowest or the usual one.", "method": "Plane-wave PAW DFT, with no Hubbard U or spin–orbit coupling. rev-vdW-DF2 made the structures, and the other functionals are single points on those. Each energy had a search for lower electronic states, and is extrapolated to no smearing. optB88-vdW is close kin to rev-vdW-DF2, so their agreement shows little, and RPBE has no dispersion, which leaves layered and molecular crystals strained or unbound. Every functional's thermal terms come from rev-vdW-DF2's harmonic phonons (by phonopy), at a fixed volume, with no electronic, magnetic or configurational entropy. Melting, sublimation and other changes of phase are ignored.", "in_rev-vdW-DF2": {"space_group": "P6_3/mmc (194)", "volume_in_Å³_an_atom": 23.94, "shortest_distances_in_Å": {"Sc–Sc": 3.181}, "structure": {"cell": {"a_Å": 3.292, "b_Å": 3.292, "c_Å": 5.101, "alpha": 90.0, "beta": 90.0, "gamma": 120.0}, "fractional_positions": "Sc 0.3333 0.6667 0.2500; Sc 0.6667 0.3333 0.7500"}, "phonons": {"atoms_in_the_supercell": 48, "highest_in_cm⁻¹_with_no_LO–TO_splitting": 231, "zero_point_energy_in_eV_an_atom": 0.029, "entropy_at_298_K_in_J/K_a_mole_of_formula_units": 33.5}}, "moments_in_μB": {"r²SCAN+rVV10": {"largest_on_an_atom": 0.66, "net_a_formula_unit": 0.66}}, "relaxed_in_each_other_functional": {"r²SCAN+rVV10": {"volume_changes_by_percent": 3.1}, "optB88-vdW": {"volume_changes_by_percent": -0.0}, "RPBE": {"volume_changes_by_percent": 6.9}}, "doubts": ["Only collinear magnetic orders that fit this cell were searched."], "run_times": ["rev-vdW-DF2 relaxation of a crystal (2 atoms): 3 s on 16 vCPUs (AMD EPYC).", "rev-vdW-DF2 single point, with a search for lower electronic states (2 atoms): 14 s on 16 vCPUs (AMD EPYC).", "r²SCAN+rVV10 single point, with a search for lower electronic states (2 atoms): 13 s on 16 vCPUs (AMD EPYC).", "optB88-vdW single point, with a search for lower electronic states (2 atoms): 19 s on 16 vCPUs (AMD EPYC).", "RPBE single point, with a search for lower electronic states (2 atoms): 12 s on 16 vCPUs (AMD EPYC).", "rev-vdW-DF2 forces for phonopy's finite displacements, in the DFT code (48 atoms): 87 s on 16 vCPUs (AMD EPYC).", "r²SCAN+rVV10 relaxation of a crystal (2 atoms): 4 s on 16 vCPUs (AMD EPYC).", "optB88-vdW relaxation of a crystal (2 atoms): 4 s on 16 vCPUs (AMD EPYC).", "RPBE relaxation of a crystal (2 atoms): 4 s on 16 vCPUs (AMD EPYC)."]}